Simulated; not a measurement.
{"step": "SiClF3* → SiClF2* + F*", "face": "IrSi(011)", "method": "r²SCAN+rVV10 single points in two plane-wave PAW programs, our DFT code and VASP 6.6.1 (at 600 eV, mostly on its GW or hard potentials, with real-space projectors and from a rough start in RPBE), on a saddle and the minima on its two sides, as rev-vdW-DF2 made them from a learned potential's path. They share the slab of 96 atoms, the k-mesh and the smearing. Both values are without spin, so that they can be compared. rev-vdW-DF2 found no moment at the saddle, though r²SCAN may have a lower, magnetic state. The minima needn't be the lowest states of the reactants and products, and a star marks what is adsorbed. This tests the programs, and says nothing of the functional's own error.", "bonded": {"before": "no bond to the slab", "top": "F to 1 Si", "after": "Si to 1 Ir; F to 1 Si"}, "top_above_the_minimum_before_it_eV": {"our DFT code": 0.569, "VASP": 0.583, "difference": "0.014 eV, 2.4% of their mean size"}, "top_above_the_minimum_after_it_eV": {"our DFT code": 2.126, "VASP": 2.141, "difference": "0.015 eV, 0.7% of their mean size"}, "run_times": ["r²SCAN+rVV10 single point on a slab in our DFT code, with a search for lower electronic states, 3 runs (101 atoms): 153 to 221 s each on 16 vCPUs (AMD EPYC, Intel Xeon)."]}